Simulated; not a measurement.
{"formula": "La3Ag9Ga2", "space_group": "Immm", "property": "orbital make-up of the electronic states", "method": {"name": "r²SCAN, with Löwdin's projections of the states", "program": "our DFT code", "known_error": "In our tests on 61 crystals, our DFT code and VASP agreed within 0.05 eV on a centre and 1 point on a share nine times in ten, but another choice of orbitals often changes a share by 10 to 60% of itself, and typically moves a centre by 0.1 eV, or by 0.3 for an early metal's d and 0.7 for a metal's p."}, "notes": ["Our DFT code projects the states on free atoms' orbitals, made orthogonal by Löwdin's method, and our own script averages over energy, so counts and shares are approximate.", "A shell's centre is the mean energy of the middle 80% of its filled states, over all its element's atoms, and its marks are the means around their 10% and 90% points. Its count includes its share of the bonds, so a formally empty shell has one too.", "Energies are from the Fermi level, and states are counted down to −12 eV, or −17 for La 5d, Ga 4s and Ga 4p. A shell may have gaps between its marks, so its centre is a mean and needn't be a level. Weight in a distant band can pull a mark far out, and the centre too.", "Densities of states are of both spins, and are converged to about 5%, except beside narrow peaks and in dips. Those at the Fermi level are averaged over about 0.1 eV, so beside a steep edge they take in its tail.", "The rest of the states lies in shells that aren't named, such as most elements' outer s, or in no orbital, as between the atoms. Most metals' empty p shells aren't projected on, so their neighbours' counts and shares take in part of that weight.", "The d shell of La is wide enough to take in part of the neighbours' states, so its weight in the filled states and at the Fermi level can be too high.", "The f shell of La is empty in the free atom, so its count is mixed in from other states, and its weight in the filled states and at the Fermi level depends much on the projection."], "structure": {"cell": {"a": 4.692, "b": 9.941, "c": 13.073}, "sites": [["La", "2a", 0, 0, 0], ["La", "4i", 0, 0, 0.3093], ["Ag", "2d", 0.5, 0, 0.5], ["Ag", "8l", 0, 0.2777, 0.1242], ["Ag", "8l", 0, 0.3612, 0.332], ["Ga", "4h", 0, 0.2099, 0.5]], "relaxed_in": "r²SCAN", "starting_structure": "a guess, made by putting other elements into a known structure and scaling its cell"}, "values": {"filled_shells": {"La 5d": {"electrons_per_atom": 2.2, "centre_eV": -2.25, "lower_mark_eV": -5.8, "upper_mark_eV": -0.3}, "La 4f": {"electrons_per_atom": 0.2, "centre_eV": -1.84, "lower_mark_eV": -5.5, "upper_mark_eV": -0.1}, "Ag 4d": {"electrons_per_atom": 9.8, "centre_eV": -5.08, "lower_mark_eV": -6.0, "upper_mark_eV": -3.9}, "Ga 4s": {"electrons_per_atom": 1.4, "centre_eV": -6.33, "lower_mark_eV": -8.1, "upper_mark_eV": -1.7}, "Ga 4p": {"electrons_per_atom": 2.5, "centre_eV": -2.64, "lower_mark_eV": -5.9, "upper_mark_eV": -0.4}}, "states_at_the_fermi_level_per_eV_per_atom": 0.52, "mean_states_per_eV_per_atom_in_ranges_from_the_fermi_level": {"−1.5 to 0 eV": 0.42, "−0.3 to 0 eV": 0.47, "0 to 0.3 eV": 0.59, "0 to 1.5 eV": 0.75}, "shares_at_the_fermi_level_percent": {"La 5d": 44, "Ga 4p": 18, "Ag 4d": 5, "La 4f": 5, "Ga 4s": 1, "the rest": 27}, "states_at_the_fermi_level_per_eV_per_atom_of_its_element": {"La 5d": 1.05, "La 4f": 0.12, "Ag 4d": 0.044, "Ga 4s": 0.037, "Ga 4p": 0.64}}, "ground_state": {"method": "r²SCAN", "program": "our DFT code", "energy_above_hull_meV_per_atom": 91, "magnetic_order": "none"}, "notes_on_the_results": {"notes": ["Within 1.5 eV of the Fermi level the density of states, per eV and atom and averaged over about 0.1 eV, is highest (2.67) at the upper end of that range. Within 1.5 eV of the Fermi level it is lowest (0.31) at −1.00 eV."]}, "run_times": {"this_property": ["Our DFT code, r²SCAN single point with density of states (14 atoms, 9×9×9 k-mesh, 16×16×16 k-mesh for the density of states): 1.8 min on 16 vCPUs (AMD EPYC)."]}}